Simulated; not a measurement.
{"material": "P4/mmm TiAlN₂(001) [rock salt (100)] on I4mm Pb₂ZrTiO₆(110) [perovskite (100)]", "family": "metals on semiconductors and insulators", "design": {"substrate": "Pb2ZrTiO6", "film": "TiAlN2", "fit": 1}, "method": "One abrupt interface between two stoichiometric slabs in vacuum, at 0 K, with the film strained to the substrate. Indices are on the axes of each space group's standard setting. Each crystal was relaxed beforehand in r²SCAN+rVV10 in VASP. The learned potential PET-MAD ranked its faces and endings, and with D3 chose the arrangement, and but for magnetic metals and some other magnets set the film's thinning and inner displacements and each slab's far face, which DFT holds as they are. r²SCAN+rVV10 in our DFT code (PAW, 480 eV, dipole correction) relaxed up to 6 Å on each side of the interface, and the same atoms of each slab alone, for up to three pairs of endings. The values are those of the pair with the highest work of separation less the cost of its two cuts, which is the potential's less what the bare slabs gain in DFT. Band edges are those of the unstrained bulk crystals in HSE06, plus any spin–orbit shift, lined up by the atoms' potentials in each slab's middle, and followed to the interface along any field there. The spin–orbit shifts of Pb₂ZrTiO₆ are HSE06's own, on that build. They're how far the whole zone's edges move, against the mean potential, when the coupling is turned on.", "check_against_measurements": {"summary": "The barriers were compared with published measurements on 249 pairs, whatever face was measured and with a pair's two barriers related by its measured gap, and were 0.45 eV off for electrons and 0.53 for holes (root mean square), with the largest misses on wide gaps. Their differences between two substrates under one metal beat predicting none, though for electrons only narrowly without the gaps of over 5 eV, but those between two metals on one substrate didn't: they were 0.44 eV off against 0.38, though 70% of those measured at 0.2 eV or more had the right sign. The works were compared with those of 62 pairs, mostly from liquid drops on ceramics or glass and then raised by 28% (the median by which the solid metals' calculated surface energies exceed their liquids' measured surface tensions), and were 0.76 J/m² too high on average, most of all on nitrides, SiC and diamond, and their differences were worse than predicting none (1.04 against 0.54 J/m²). The dipole is unchecked. Where two metals' barriers were calculated to differ by 0.65 eV or more, the measured difference was typically a third of that, so a ranking of metals is the calculation's, and may not hold in real contacts. The 25 electron barriers that were calculated at 0.6 eV or less, with 1.5 eV or more for holes, were 0.5 eV too low on average. About a fifth of the library was added after this comparison: most of its magnets, ordered alloys and semimetals, every crystal of over 24 atoms, and those with Pr, Nd or a noble gas. Eleven electron barriers with those metals, seven of them Cr's, were then 0.77 eV off, or 0.43 without Cr on BN, which was 2.2 eV too low. Three more were stopped unfinished.", "properties": {"electron barrier": {"bar": "missed, with an error in a change of substrate of 0.63 eV, against a bar of 0.40 and 1.31 for predicting no change", "least_change_taken_as_resolved": "0.65 eV"}, "hole barrier": {"bar": "missed, with an error in a change of substrate of 0.80 eV, against a bar of 0.40 and 1.71 for predicting no change", "least_change_taken_as_resolved": "0.8 eV"}}, "failed": {"a barrier's change between two metals on one substrate": "an error of 0.44 eV, against a bar of 0.40 and 0.38 for predicting no change", "work of separation": "an error in a change of 1.04 J/m², against a bar of 0.45 and 0.54 for predicting no change"}}, "known_limit": "Against measurements of liquid metals on crystals with a gap, this method's works of separation did worse than predicting no change. They are those of ideal, clean faces, and can be many times the measured ones, above all on diamond, SiC and nitrides. Our DFT code often warns that a k-mesh, which is shifted off Γ, lacks the crystal's symmetry. For 107 bulk crystals with that warning, the HSE06 gaps were within 0.1 eV of VASP's. Its effect on the slabs is untested.", "warnings": ["Under this face, TiAlN₂'s ordered cell has planes with unlike shares of Al and Ti, where a random alloy's are alike. So its bare levels and the values belong to this ordering and ending, and needn't be the alloy's.", "Pb₂ZrTiO₆ is a small ordered cell, which stands for a crystal whose mixed atoms are usually disordered. Its gap and band edges may differ from a random one's by a few tenths of an eV.", "TiAlN₂ is a small ordered cell, which stands for a crystal whose mixed atoms are usually disordered.", "Nothing tests how far the two crystals would react in time, or whether this interface could be grown. Other faces, endings or oxygen contents can give very different values."], "caution": "Some of these results are doubtful; see the notes after them.", "substrate": {"formula": "Pb2ZrTiO6", "space_group": "I4mm", "lattice_lengths_A": [5.683, 5.683, 8.287], "face": "(110)", "cells_in_the_ending": 1, "outer_planes_before_relaxing": "ZrTiO₄, Pb₂O₂ at 2.0 Å", "on_the_relaxed_bare_face": "each element's outermost atom lies at a depth of 0.0 Å for O, 0.1 Å for Zr, 0.2 Å for Ti and 1.7 Å for Pb", "hse06_gap_eV": 3.11, "r2scan_rvv10_gap_without_spin_orbit_coupling_eV": 2.58, "spin_orbit_coupling_included": true, "bare_ionisation_energy_eV": 5.82, "bare_electron_affinity_eV": 2.71}, "film": {"formula": "TiAlN2", "space_group": "P4/mmm", "lattice_lengths_A": [2.923, 2.923, 4.207], "face": "(001)", "cells_in_the_ending": 1, "outer_planes_before_relaxing": "TiN, AlN at 2.1 Å", "on_the_relaxed_bare_face": "each element's outermost atom lies at a depth of 0.0 Å for N, 0.1 Å for Ti and 2.1 Å for Al", "note": "The lattice lengths are the unstrained crystal's, and the bare levels the strained film's.", "bare_work_function_eV": 1.61}, "fit": "4 cells of TiAlN₂(001) on 1 of Pb₂ZrTiO₆(110), with [010] along [1-11], in 33.3 Å² and 98 atoms; the film is strained by +0.2% and −2.8% in the plane and +1.4% along its normal", "values": {"electron_barrier_eV": 0.3, "hole_barrier_eV": 2.81, "work_of_separation_J_per_m2": 3.41, "shortest_distance_across_A": 2.0, "interface_dipole_eV": -1.4}, "standard_errors": {"work_of_separation_J_per_m2": 0.21, "electron_barrier_eV": 0.3, "hole_barrier_eV": 0.3, "interface_dipole_eV": 0.75, "shortest_distance_across_A": 0.05}, "definitions": {"electron_barrier_eV": "The substrate's conduction edge less the Fermi level.", "hole_barrier_eV": "The Fermi level less the substrate's valence edge.", "work_of_separation_J_per_m2": "The energy to part the interface into two relaxed slabs, with the film still strained.", "shortest_distance_across_A": "The shortest distance between an atom of the substrate and one of the film.", "interface_dipole_eV": "How far joining raises the film's levels against the substrate's, from where a common vacuum level puts them.", "standard_errors": "Rough allowances for tied endings, a field in a slab, charge in r²SCAN's bands or a semimetal's gap on the k-mesh. They aren't statistical, and leave out the method's own error."}, "search": ["the learned potential PET-MAD, with D3's dispersion, relaxed 32 placings of 4 pairs of endings, and has a work of separation of 3.18 J/m² for this one", "Pb₂ZrTiO₆ ends, before relaxing and in one cell of its face, in ZrTiO₄, Pb₂O₂ at 2.0 Å", "TiAlN₂ ends, before relaxing and in one cell of its face, in TiN, AlN at 2.1 Å", "Pb₂ZrTiO₆'s indices are on its ordered cell's axes, and its (110) is the (100) face of its parent perovskite", "TiAlN₂'s indices are on its ordered cell's axes, and its (001) is the (100) face of its parent rock salt"], "other_endings": null, "bonding": "shortest distance across 2.00 Å (Ti–O, the film's atom first); contacts within 1.17 times their covalent radii and 0.7 Å of both atoms' shortest: Ti–O 12.0 per nm² at 2.00–2.05 Å, N–Ti 3.0 per nm² at 2.14 Å, N–Zr 3.0 per nm² at 2.29 Å", "structure": {"cell_A": [[5.772, 0.0, 0.0], [-0.177, 5.769, 0.0], [0.0, 0.0, 44.8]], "symbols": "O Pb Pb O Zr Ti O O O O O Pb Pb O Zr Ti O O O O O Pb Pb O Zr Ti O O O O O Pb Pb O Zr Ti O O O O O Pb Pb O Zr Ti O O O O Al N Ti N Al N Ti N Al N Ti N Al N Ti N Al N Ti N Al N Ti N Al N Ti N Al N Ti N Al N Ti N Al N Ti N Al N Ti N Al N Ti N", "substrate_atoms": 50, "positions_from_the_learned_potential_A": [[4.8, 1.56, 6.96], [4.09, 3.87, 7.06], [1.29, 1.43, 6.98], [1.72, 3.7, 7.08], [4.5, 1.13, 8.95], [1.47, 4.09, 8.91], [3.43, 2.86, 9.01], [-0.03, 5.16, 8.85], [2.82, 5.53, 8.87], [0.63, 2.26, 9.05], [1.74, 3.92, 10.92], [1.43, 1.33, 11.07], [4.18, 4.1, 11.01], [4.72, 1.11, 11.04], [1.51, 4.14, 13.0], [4.49, 1.24, 13.0], [0.11, 5.5, 13.0], [3.18, 2.52, 13.0], [0.28, 2.45, 13.0], [3.16, 5.42, 13.0], [4.69, 1.05, 14.95], [4.25, 4.28, 15.0], [1.45, 1.39, 15.0], [1.72, 3.93, 15.06], [4.48, 1.25, 17.01], [1.52, 4.12, 17.01], [3.08, 2.61, 17.01], [0.2, 5.4, 17.01], [3.07, 5.33, 17.01], [0.36, 2.53, 17.01], [1.72, 3.93, 18.96], [1.45, 1.39, 19.02], [4.25, 4.28, 19.02], [4.69, 1.05, 19.08], [1.54, 4.12, 21.05], [4.49, 1.27, 21.0], [0.02, 5.38, 21.1], [3.22, 2.58, 21.05], [0.33, 2.39, 21.03], [3.09, 5.48, 21.07], [4.67, 1.08, 22.96], [4.41, 4.35, 22.93], [1.48, 1.44, 23.05], [1.6, 3.88, 23.11], [4.5, 1.21, 24.99], [1.57, 4.07, 25.13], [3.0, 2.64, 25.14], [0.09, 5.47, 25.13], [2.93, 5.46, 25.13], [0.22, 2.63, 25.14], [1.56, 4.06, 37.76], [3.04, 2.62, 37.84], [3.05, 2.62, 35.66], [1.56, 4.06, 35.66], [1.56, 4.06, 33.56], [3.05, 2.62, 33.56], [3.05, 2.62, 31.44], [1.56, 4.06, 31.47], [1.56, 4.06, 29.33], [3.05, 2.62, 29.38], [3.03, 2.63, 27.17], [1.55, 4.06, 27.32], [4.44, 4.06, 37.76], [0.16, 2.62, 37.84], [0.16, 2.62, 35.66], [4.45, 4.06, 35.66], [4.45, 4.06, 33.56], [0.16, 2.62, 33.56], [0.16, 2.62, 31.45], [4.44, 4.06, 31.48], [4.45, 4.06, 29.33], [0.16, 2.62, 29.38], [0.17, 2.62, 27.19], [4.44, 4.06, 27.39], [1.65, 1.18, 37.76], [2.95, 5.5, 37.84], [2.96, 5.5, 35.66], [1.65, 1.17, 35.66], [1.65, 1.17, 33.56], [2.96, 5.5, 33.56], [2.96, 5.5, 31.45], [1.65, 1.17, 31.48], [1.65, 1.17, 29.33], [2.96, 5.5, 29.38], [2.95, 5.5, 27.19], [1.64, 1.17, 27.39], [4.53, 1.18, 37.76], [0.07, 5.5, 37.84], [0.07, 5.5, 35.66], [4.53, 1.17, 35.66], [4.53, 1.17, 33.56], [0.07, 5.5, 33.56], [0.07, 5.5, 31.45], [4.53, 1.17, 31.48], [4.53, 1.17, 29.31], [0.07, 5.5, 29.38], [0.08, 5.49, 27.13], [4.53, 1.18, 27.3]], "relaxed_positions_A": [[4.8, 1.56, 6.96], [4.09, 3.87, 7.06], [1.29, 1.43, 6.98], [1.72, 3.7, 7.08], [4.5, 1.13, 8.95], [1.47, 4.09, 8.91], [3.43, 2.86, 9.01], [-0.03, 5.16, 8.85], [2.82, 5.53, 8.87], [0.63, 2.26, 9.05], [1.74, 3.92, 10.92], [1.43, 1.33, 11.07], [4.18, 4.1, 11.01], [4.72, 1.11, 11.04], [1.51, 4.14, 13.0], [4.49, 1.24, 13.0], [0.11, 5.5, 13.0], [3.18, 2.52, 13.0], [0.28, 2.45, 13.0], [3.16, 5.42, 13.0], [4.69, 1.05, 14.95], [4.25, 4.28, 15.0], [1.45, 1.39, 15.0], [1.72, 3.93, 15.06], [4.48, 1.25, 17.01], [1.52, 4.12, 17.01], [3.08, 2.61, 17.01], [0.2, 5.4, 17.01], [3.07, 5.33, 17.01], [0.36, 2.53, 17.01], [1.72, 3.93, 18.96], [1.45, 1.39, 19.02], [4.25, 4.28, 19.02], [4.69, 1.05, 19.08], [1.5, 4.14, 21.05], [4.5, 1.25, 21.03], [-0.01, 5.38, 21.07], [3.26, 2.6, 21.04], [0.36, 2.37, 21.03], [3.07, 5.5, 21.04], [4.64, 1.11, 22.95], [4.24, 4.26, 22.97], [1.53, 1.46, 23.08], [1.72, 3.89, 23.09], [4.55, 1.18, 25.0], [1.58, 4.06, 25.19], [3.04, 2.62, 25.13], [0.12, 5.47, 25.11], [2.97, 5.44, 25.12], [0.25, 2.62, 25.12], [1.58, 4.05, 37.82], [3.07, 2.61, 37.91], [3.07, 2.61, 35.73], [1.58, 4.05, 35.72], [1.58, 4.05, 33.62], [3.07, 2.61, 33.62], [3.07, 2.61, 31.49], [1.58, 4.05, 31.53], [1.58, 4.05, 29.34], [3.07, 2.61, 29.41], [3.04, 2.64, 27.13], [1.58, 4.05, 27.33], [4.47, 4.05, 37.82], [0.18, 2.61, 37.91], [0.18, 2.61, 35.73], [4.47, 4.05, 35.72], [4.47, 4.05, 33.62], [0.18, 2.61, 33.62], [0.18, 2.61, 31.49], [4.47, 4.05, 31.53], [4.47, 4.05, 29.34], [0.18, 2.61, 29.41], [0.2, 2.62, 27.16], [4.47, 4.05, 27.4], [1.67, 1.17, 37.82], [2.98, 5.5, 37.91], [2.98, 5.49, 35.73], [1.67, 1.17, 35.72], [1.67, 1.17, 33.62], [2.98, 5.49, 33.62], [2.98, 5.5, 31.49], [1.67, 1.17, 31.53], [1.67, 1.17, 29.34], [2.98, 5.49, 29.41], [2.97, 5.48, 27.16], [1.67, 1.16, 27.4], [4.56, 1.17, 37.82], [0.09, 5.5, 37.91], [0.1, 5.49, 35.73], [4.56, 1.17, 35.72], [4.56, 1.17, 33.62], [0.09, 5.49, 33.62], [0.09, 5.5, 31.49], [4.56, 1.17, 31.54], [4.56, 1.16, 29.29], [0.09, 5.5, 29.42], [0.14, 5.46, 27.11], [4.56, 1.17, 27.28]], "largest_force_eV_per_A": 0.032}, "notes_on_the_results": {"warnings": ["The comparison with measurements had no search of the whole zone, and took every spin–orbit shift from r²SCAN, so it doesn't test how the edges of Pb₂ZrTiO₆ are found here.", "Another pair of endings ties with the first, in this ranking or in the potential's alone, so its values could have come first."], "why_null": "Values of other_endings that aren't known to be sound are left out."}, "run_times": ["structure search with the learned potential PET-MAD and D3 (98 atoms): 221 s on 16 vCPUs (Intel Xeon).", "r²SCAN+rVV10 potentials and edges of a bulk crystal in our DFT code (10 atoms): 7 s on 16 vCPUs (AMD EPYC).", "HSE06 band edges of a bulk crystal in our DFT code (10 atoms): 39 s on 16 vCPUs (Intel Xeon).", "r²SCAN+rVV10 relaxation of a slab in our DFT code, 5 runs (48 to 98 atoms): 40 to 519 s each on 16 vCPUs (Intel Xeon).", "r²SCAN+rVV10 single point of a slab in our DFT code, 5 runs (48 to 98 atoms): 46 to 327 s each on 16 vCPUs (Intel Xeon).", "HSE06 band edges of Pb₂ZrTiO₆, at listed points and over the zone, in our DFT code (10 atoms): 21 s on 16 vCPUs (AMD EPYC).", "HSE06 band edges of Pb₂ZrTiO₆ over the zone, without and with spin–orbit coupling, each started from r²SCAN, in our DFT code (10 atoms): 351 s on 16 vCPUs (Intel Xeon)."]}